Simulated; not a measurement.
{"series": "Adsorption of the hydrogen halides on zinc-blende ZnS(110), with one H₂S for each top Zn, a third of them split into SH and H", "what_changes": "the halogen", "about": "These values are gathered from the members' own records, and the series may have further members that aren't given here. A pair of members is compared in the methods that have both. The methods disagree on it if two put it in opposite orders, each by more than any stated margin, and it's otherwise too close to tell if one is within that margin. Signs are counted likewise. A percentage is null where the mean size is within the margin. Agreement between methods doesn't show that they're right.", "quantities": [{"quantity": "adsorption energy, in eV", "methods_and_checks": ["Plane-wave PAW DFT, with one adsorbate in a periodic slab's cell. A learned potential proposed the poses, r²SCAN+rVV10 relaxed the best, and the other functionals took its lowest structure, which they relaxed again on metals and left as it was elsewhere, so another form may be lower in them. Each value is for the lowest structure found in which the adsorbate stays whole, counted from the clean slab and the free adsorbate, and is negative for binding. A member that reacted in every start, or in effect in its lowest structure, is missing. Reactions weren't searched for and no barrier was calculated, so a member with no remark on a lower product may be only metastable too. Members can also differ in their cell, as each one's coverage shows, and unlike surfaces in their slab's thickness and in how fully they're ended."], "members": [{"member": "HF", "note": "0.8 per nm²; hydrogen-bonded; counted from a metastable form of the clean slab; its class is unchecked against measurements", "r²SCAN+rVV10": -0.56, "rev-vdW-DF2": -0.52, "RPBE-D3": -0.45, "HSE06-D3": -0.52, "ωB97M-V": -0.5}, {"member": "HCl", "note": "0.8 per nm²; hydrogen-bonded; counted from a metastable form of the clean slab; the search also met a lower product of a reaction, at -0.56 eV in r²SCAN+rVV10; its class is unchecked against measurements", "r²SCAN+rVV10": -0.46, "rev-vdW-DF2": -0.43, "RPBE-D3": -0.38, "HSE06-D3": -0.47, "ωB97M-V": -0.34}, {"member": "HBr", "note": "0.8 per nm²; hydrogen-bonded; counted from another form of the clean slab, 0.06 eV below its first in r²SCAN+rVV10; the search also met a lower product of a reaction, at -0.70 eV in r²SCAN+rVV10; its class is unchecked against measurements", "r²SCAN+rVV10": -0.41, "rev-vdW-DF2": -0.36, "RPBE-D3": -0.37, "HSE06-D3": -0.44, "ωB97M-V": -0.32}], "agreement": {"margin": 0.05, "all methods": {"on_each_member's_sign": {"agree": 3, "disagree": 0}, "on_each_pair's_order": {"agree": 1, "disagree": 0, "too_close_to_tell": 2}}, "rev-vdW-DF2 against r²SCAN+rVV10": {"on_each_member's_sign": {"agree": 3, "disagree": 0}, "on_each_pair's_order": {"agree": 2, "disagree": 0, "too_close_to_tell": 1}, "mean_difference": 0.04, "mean_absolute_difference_as_percent_of_the_mean_size": 8.4, "mean_absolute_difference_in_changes_between_members_as_percent_of_their_mean_size": 13.3}, "RPBE-D3 against r²SCAN+rVV10": {"on_each_member's_sign": {"agree": 3, "disagree": 0}, "on_each_pair's_order": {"agree": 2, "disagree": 0, "too_close_to_tell": 1}, "mean_difference": 0.0767, "mean_absolute_difference_as_percent_of_the_mean_size": 16.1, "mean_absolute_difference_in_changes_between_members_as_percent_of_their_mean_size": 46.7}, "HSE06-D3 against r²SCAN+rVV10": {"on_each_member's_sign": {"agree": 3, "disagree": 0}, "on_each_pair's_order": {"agree": 1, "disagree": 0, "too_close_to_tell": 2}, "mean_difference": 0.0, "mean_absolute_difference_as_percent_of_the_mean_size": 5.6, "mean_absolute_difference_in_changes_between_members_as_percent_of_their_mean_size": 46.7}, "ωB97M-V against r²SCAN+rVV10": {"on_each_member's_sign": {"agree": 3, "disagree": 0}, "on_each_pair's_order": {"agree": 2, "disagree": 0, "too_close_to_tell": 1}, "mean_difference": 0.09, "mean_absolute_difference_as_percent_of_the_mean_size": 18.9, "mean_absolute_difference_in_changes_between_members_as_percent_of_their_mean_size": 40.0}}}]}